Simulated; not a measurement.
{"material": "amorphous Ge₂₆Si₇Se₆₇", "family": "chalcogenide glasses", "design": {"Ge": 26, "As": 0, "Sb": 0, "Si": 7, "Ga": 0, "chalcogens": {"Se": 100}}, "nominal_atomic_percent": {"Ge": 26, "Si": 7, "Se": 67.0}, "method": "One small cell of this glass, which a learned potential quenched from the melt. r²SCAN-D3 in the DFT code relaxed the atoms without spin, in a cell whose volume the potential had set, and HSE06 was run on the result. A gap lies between a cell's highest filled and lowest empty levels at Γ. The gap without tail states leaves about four orbitals per hundred atoms out of each band. The formation energy is from the elements' crystals, with no correction. The quench is many orders of magnitude faster than any real melt's, and the glass has no hydrogen or pores, so a deposited film may be denser or lighter. This composition may crystallise or unmix when it is really melted. In tests r²SCAN-D3 lowered the potential's resting cells by 20 to 75 meV/atom, so the potential's structures are approximate.", "check_against_measurements": "None of these values has been checked against measurements.", "atoms_in_the_cell": {"Ge": 21, "Se": 54, "Si": 6}, "shows_crystalline_order": false, "formation_energy_ev_per_atom": -0.244, "r2scan_gap_ev": 0.722, "r2scan_gap_without_tail_states_ev": 1.79, "hse06_gap_ev": 1.178, "hse06_gap_without_tail_states_ev": 2.376, "relaxation": {"converged": true, "steps": 29, "energy_change_ev": -1.385, "largest_force_left_ev_per_angstrom": 0.017}, "structure_from_the_learned_potential": {"cubic_cell_side_angstrom": 13.829, "positions_angstrom": {"Ge": [[4.985, 3.888, 5.417], [3.149, 11.574, 4.365], [12.784, 7.901, 4.223], [10.68, 8.229, 7.261], [7.377, 9.335, 5.884], [13.292, 5.142, 2.747], [4.011, 8.739, 6.43], [6.635, 3.399, 2.241], [8.786, 9.628, 12.49], [11.786, 9.846, 10.595], [6.541, 12.729, 11.794], [10.628, 6.283, 13.323], [8.741, 0.34, 3.389], [9.303, 1.699, 6.752], [0.671, 10.812, 2.548], [8.57, 0.45, 9.923], [2.65, 7.263, 13.446], [13.439, 0.54, 12.361], [3.378, 5.884, 7.86], [11.43, 2.551, 3.892], [3.494, 1.469, 12.034]], "Se": [[10.61, 11.117, 12.218], [0.318, 10.351, 10.65], [13.724, 3.154, 3.956], [10.867, 13.779, 9.535], [9.073, 5.219, 11.723], [8.203, 2.465, 8.723], [4.594, 2.909, 3.313], [10.748, 10.293, 8.466], [9.161, 8.091, 0.416], [7.086, 4.968, 5.658], [0.927, 6.849, 3.47], [10.582, 3.516, 5.894], [11.105, 0.23, 3.726], [7.723, 1.401, 1.527], [2.692, 9.631, 3.022], [6.87, 10.852, 13.23], [3.228, 5.532, 11.953], [1.367, 1.784, 11.052], [8.028, 4.864, 3.49], [8.042, 8.574, 10.48], [12.94, 7.868, 6.605], [11.692, 2.304, 12.165], [8.422, 11.898, 2.719], [3.288, 5.562, 5.516], [5.273, 2.356, 10.692], [7.458, 11.664, 6.215], [10.608, 3.309, 1.736], [7.524, 1.103, 5.265], [9.688, 6.238, 8.186], [13.707, 1.031, 0.972], [2.204, 4.104, 8.9], [1.151, 12.747, 3.866], [11.281, 6.28, 3.333], [3.498, 11.171, 6.649], [4.956, 12.927, 3.547], [0.565, 11.563, 0.258], [5.523, 5.302, 8.678], [9.449, 8.423, 5.22], [12.347, 10.004, 3.198], [11.72, 7.455, 11.072], [10.672, 13.623, 7.192], [0.353, 7.83, 13.619], [6.187, 8.471, 7.664], [8.083, 0.672, 12.224], [2.646, 8.007, 8.386], [13.692, 4.682, 0.421], [3.369, 9.387, 12.717], [3.56, 6.248, 1.555], [6.429, 4.463, 0.087], [6.077, 9.308, 3.874], [7.135, 12.423, 9.496], [4.185, 13.011, 12.297], [4.67, 2.085, 6.988], [3.382, 2.506, 0.379]], "Si": [[4.36, 3.351, 8.855], [1.101, 9.792, 12.754], [4.158, 4.644, 0.02], [9.594, 6.912, 10.348], [12.409, 2.784, 0.411], [6.657, 11.513, 4.075]]}}, "structure_relaxed_by_dft": {"cubic_cell_side_angstrom": 13.829, "positions_angstrom": {"Ge": [[4.524, 3.644, 5.161], [3.265, 11.541, 4.431], [12.772, 7.959, 4.396], [10.686, 8.008, 7.457], [7.251, 9.145, 6.177], [13.28, 5.357, 2.839], [3.797, 8.571, 6.326], [6.37, 3.135, 2.081], [8.838, 9.814, 12.684], [11.803, 9.963, 10.627], [6.87, 12.993, 12.079], [10.96, 6.891, 13.769], [8.657, 0.21, 3.462], [9.32, 1.743, 6.616], [0.755, 10.834, 2.702], [8.744, 0.349, 9.866], [3.117, 7.632, 13.096], [13.815, 1.254, 12.542], [3.104, 5.601, 7.807], [11.268, 2.754, 3.808], [3.654, 1.438, 11.941]], "Se": [[10.598, 11.331, 12.115], [0.269, 10.648, 10.698], [13.557, 3.292, 4.007], [10.995, 13.703, 9.321], [9.507, 5.337, 12.284], [8.285, 2.357, 8.645], [4.204, 2.779, 2.967], [10.846, 10.184, 8.451], [9.373, 8.594, 0.758], [6.661, 4.653, 5.478], [0.927, 7.075, 3.431], [10.173, 3.755, 5.634], [11.034, 0.407, 3.781], [7.568, 1.121, 1.569], [2.757, 9.635, 3.035], [7.019, 11.107, 13.485], [4.301, 6.272, 11.554], [1.551, 0.367, 11.139], [7.314, 4.966, 3.204], [8.084, 8.599, 10.79], [12.818, 7.286, 6.68], [12.131, 2.763, 12.023], [8.685, 11.746, 2.953], [2.842, 5.274, 5.453], [4.872, 1.397, 9.949], [7.366, 11.5, 6.397], [10.454, 3.434, 1.613], [7.468, 0.94, 5.35], [9.683, 6.163, 8.618], [13.616, 1.129, 1.001], [1.995, 3.811, 8.967], [1.432, 12.902, 3.66], [11.22, 6.475, 3.254], [3.333, 11.051, 6.686], [5.138, 12.682, 3.459], [13.763, 11.172, 0.455], [5.339, 4.785, 8.328], [9.376, 8.256, 5.517], [12.662, 10.283, 4.066], [11.797, 7.657, 11.252], [10.919, 13.822, 6.945], [0.753, 7.665, 12.997], [5.887, 8.221, 7.768], [8.554, 0.866, 12.164], [2.515, 7.736, 8.403], [13.743, 4.866, 0.574], [3.36, 9.988, 12.818], [3.742, 6.36, 1.205], [6.37, 3.875, 13.616], [6.307, 9.114, 3.952], [7.111, 12.426, 9.788], [4.809, 13.635, 13.189], [4.166, 1.722, 6.543], [2.733, 3.23, 13.203]], "Si": [[4.023, 2.92, 8.483], [1.06, 9.901, 12.757], [4.362, 4.897, 13.387], [9.648, 6.951, 10.744], [12.392, 3.063, 0.498], [6.807, 11.321, 4.199]]}}, "run_times": ["a learned potential's quench at 0.5 K/ps in LAMMPS, 4 melts to a run, 4 runs (400 atoms): 5,730 to 5,756 s each on 4 vCPUs (AMD EPYC).", "a learned potential's quench of 6 small cells in LAMMPS (81 atoms): 237 s on 4 vCPUs (Intel Xeon).", "r²SCAN-D3 relaxation, 6 runs (80 to 81 atoms): 68 to 329 s each on 16 vCPUs (AMD EPYC, Intel Xeon).", "r²SCAN-D3 single point, 6 runs (80 to 81 atoms): 10 to 36 s each on 16 vCPUs (AMD EPYC, Intel Xeon).", "HSE06 single point, 6 runs (80 to 81 atoms): 28 to 50 s each on 16 vCPUs (AMD EPYC)."]}